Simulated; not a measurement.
{"material": "Pm-3m Na₃OCl(110) on Fm-3m HfO₂(110)", "family": "junctions of semiconductors and insulators", "design": {"substrate": "HfO2 Fm-3m", "film": "Na3OCl", "fit": 1}, "method": "One abrupt interface between two stoichiometric slabs in vacuum, at 0 K, with the film strained to the substrate. Indices are on the axes of each space group's standard setting. Each crystal was relaxed beforehand in r²SCAN+rVV10 in VASP. The learned potential PET-MAD ranked its faces and endings, and with D3 chose the arrangement, and but for magnetic metals and some other magnets set the film's thinning and inner displacements and each slab's far face, which DFT holds as they are. r²SCAN+rVV10 in our DFT code (PAW, 480 eV, dipole correction) relaxed up to 6 Å on each side of the interface, and the same atoms of each slab alone, for up to three pairs of endings. The values are those of the pair with the highest work of separation less the cost of its two cuts, which is the potential's less what the bare slabs gain in DFT. Band edges are those of the unstrained bulk crystals in HSE06, plus any spin–orbit shift from r²SCAN in VASP, lined up by the atoms' potentials in each slab's middle, and followed to the interface along any field there.", "check_against_measurements": {"summary": "The valence offsets were compared with published measurements on 103 pairs, whatever face was measured, and the conduction offsets on 40, many of them derived from measured gaps. They were 0.91 and 0.93 eV off (root mean square). Half of the valence offsets were within 0.38 eV, but 19 missed by over 1 eV, and the worst by 3.9 eV. Sorted afterwards, those with a face that is said to be made neutral by a partly filled plane, or with a warning of a field, did no better than predicting no change, and those with a gap of over 6 eV were about 1.2 eV off. The work and the dipole are unchecked. About a fifth of the library was added after this comparison: most of its magnets, ordered alloys and semimetals, every crystal of over 24 atoms, and those with Pr, Nd or a noble gas.", "properties": {"valence offset": {"bar": "missed, with a mean error in a change of 0.92 eV, against a bar of 0.35 and 1.76 for predicting no change", "least_change_taken_as_resolved": "0.95 eV"}, "conduction offset": {"bar": "missed, with a mean error in a change of 0.70 eV, against a bar of 0.35 and 1.42 for predicting no change", "least_change_taken_as_resolved": "0.95 eV"}}}, "known_limit": "Our DFT code often warns that a k-mesh, which is shifted off Γ, lacks the crystal's symmetry. For 107 bulk crystals with that warning, the HSE06 gaps were within 0.1 eV of VASP's. Its effect on the slabs is untested.", "warnings": ["Nothing tests how far the two crystals would react in time, or whether this interface could be grown. Other faces, endings or oxygen contents can give very different values."], "caution": "Some of these results are doubtful; see the notes after them.", "substrate": {"formula": "HfO2", "space_group": "Fm-3m", "lattice_lengths_A": [5.038, 5.038, 5.038], "face": "(110)", "cells_in_the_ending": 1, "outer_planes_before_relaxing": "HfO₂, HfO₂ at 1.8 Å", "on_the_relaxed_bare_face": "each element's outermost atom lies at a depth of 0.0 Å for O and 0.3 Å for Hf", "hse06_gap_eV": 5.43, "r2scan_rvv10_gap_without_spin_orbit_coupling_eV": 4.29, "spin_orbit_coupling_included": true, "bare_ionisation_energy_eV": 6.61, "bare_electron_affinity_eV": 1.18}, "film": {"formula": "Na3OCl", "space_group": "Pm-3m", "lattice_lengths_A": [4.433, 4.433, 4.433], "face": "(110)", "cells_in_the_ending": 1, "outer_planes_before_relaxing": "Na, NaOCl at 1.6 Å (the cut goes through a plane of Na₂, and leaves it partly filled, with Na)", "on_the_relaxed_bare_face": "each element's outermost atom lies at a depth of 0.0 Å for Na, 1.0 Å for O and 1.1 Å for Cl", "note": "The lattice lengths are the unstrained crystal's, and the bare levels the strained film's.", "hse06_gap_eV": 3.66, "r2scan_rvv10_gap_without_spin_orbit_coupling_eV": 2.75, "spin_orbit_coupling_included": false, "bare_ionisation_energy_eV": 3.62, "bare_electron_affinity_eV": -0.04}, "fit": "2 cells of Na₃OCl(110) on 3 of HfO₂(110), with [1-10] along [1-1-2], in 53.8 Å² and 159 atoms; the film is strained by −1.6% and −1.6% in the plane and +1.1% along its normal", "values": {"valence_offset_eV": -0.93, "conduction_offset_eV": -2.7, "work_of_separation_J_per_m2": 1.86, "shortest_distance_across_A": 2.07, "interface_dipole_eV": -3.92, "alignment": "staggered (type II), with the lower conduction edge in Na₃OCl and the higher valence edge in HfO₂"}, "standard_errors": {}, "definitions": {"valence_offset_eV": "The film's valence edge less the substrate's.", "conduction_offset_eV": "The film's conduction edge less the substrate's.", "work_of_separation_J_per_m2": "The energy to part the interface into two relaxed slabs, with the film still strained.", "shortest_distance_across_A": "The shortest distance between an atom of the substrate and one of the film.", "interface_dipole_eV": "How far joining raises the film's levels against the substrate's, from where a common vacuum level puts them."}, "search": ["the learned potential PET-MAD, with D3's dispersion, relaxed 32 placings, and has a work of separation of 1.96 J/m² for this one", "HfO₂ ends, before relaxing and in one cell of its face, in HfO₂, HfO₂ at 1.8 Å", "Na₃OCl ends, before relaxing and in one cell of its face, in Na, NaOCl at 1.6 Å (the cut goes through a plane of Na₂, and leaves it partly filled, with Na)"], "other_endings": [], "bonding": "shortest distance across 2.07 Å (Na–O, the film's atom first); contacts within 1.17 times their covalent radii and 0.7 Å of both atoms' shortest: Na–O 13.0 per nm² at 2.07–2.53 Å, O–Hf 3.7 per nm² at 2.09–2.10 Å", "structure": {"cell_A": [[3.562, 5.038, 0.0], [-7.125, 5.038, 0.0], [0.0, 0.0, 50.4]], "symbols": "Hf O O Hf O O Hf O O Hf O O Hf O O Hf O O Hf O O Hf O O Hf O O Hf O O Hf O O Hf O O Hf O O Hf O O Hf O O Hf O O Hf O O Hf O O Hf O O Hf O O Hf O O Hf O O Hf O O Hf O O Hf O O Hf O O Hf O O Hf O O Hf O O Hf O O Hf O O Hf O O Hf O O Na Na O Cl Na Na Na O Cl Na Na Na O Cl Na Na Na O Cl Na Na Na O Cl Na Na Na O Cl Na Na Na O Cl Na Na Na O Cl Na Na Na O Cl Na Na Na O Cl Na Na Na O Cl Na Na Na O Cl Na", "substrate_atoms": 99, "positions_from_the_learned_potential_A": [[0.0, 5.03, 6.77], [-1.78, 6.25, 6.52], [-5.34, 3.82, 6.51], [-1.78, 7.55, 8.17], [-3.56, 3.76, 8.34], [-3.56, 6.3, 8.34], [-3.56, 5.04, 10.19], [-1.78, 6.3, 10.12], [-5.34, 3.78, 10.12], [-1.78, 7.56, 11.91], [-3.56, 8.82, 11.91], [-0.0, 6.3, 11.91], [-3.56, 5.04, 13.69], [-1.78, 6.3, 13.69], [-1.78, 8.82, 13.69], [-1.78, 7.56, 15.47], [-3.56, 8.82, 15.47], [-3.56, 6.3, 15.47], [-3.56, 5.04, 17.25], [-1.78, 6.3, 17.25], [-1.78, 8.82, 17.25], [-1.78, 7.56, 19.03], [-3.56, 8.82, 19.03], [-3.56, 6.3, 19.03], [-3.46, 5.07, 20.75], [-1.63, 6.06, 21.07], [-2.09, 8.46, 20.9], [-1.8, 7.59, 22.76], [-3.61, 8.99, 22.93], [-3.73, 6.49, 22.44], [-3.67, 5.12, 23.99], [-2.17, 6.37, 24.48], [-5.13, 3.79, 24.52], [-3.56, 5.03, 6.77], [-5.34, 6.25, 6.52], [1.78, 3.82, 6.51], [-5.34, 7.55, 8.17], [-3.56, 8.8, 8.34], [0.0, 1.26, 8.34], [3.56, 5.04, 10.19], [-5.34, 6.3, 10.12], [1.78, 3.78, 10.12], [1.78, 2.52, 11.91], [0.0, 3.78, 11.91], [-3.56, 6.3, 11.91], [-0.0, 0.0, 13.69], [-5.34, 6.3, 13.69], [1.78, 3.78, 13.69], [1.78, 2.52, 15.47], [-0.0, 3.78, 15.47], [-0.0, 1.26, 15.47], [0.0, 0.0, 17.25], [-5.34, 6.3, 17.25], [1.78, 3.78, 17.25], [1.78, 2.52, 19.03], [0.0, 3.78, 19.03], [-0.0, 1.26, 19.03], [-7.07, 5.0, 20.83], [-5.29, 5.86, 20.48], [1.8, 3.51, 20.91], [1.68, 2.78, 22.93], [-0.05, 4.02, 22.7], [0.19, 1.55, 22.25], [-3.44, 9.95, 24.71], [-5.37, 6.29, 24.45], [1.51, 4.02, 24.7], [-3.56, 10.07, 6.77], [1.78, 6.25, 6.52], [-1.78, 3.82, 6.51], [-1.78, 2.52, 8.17], [0.0, 3.76, 8.34], [0.0, 6.3, 8.34], [-0.0, 5.04, 10.19], [-1.78, 1.26, 10.12], [-1.78, 3.78, 10.12], [-1.78, 2.52, 11.91], [-3.56, 3.78, 11.91], [-0.0, 1.26, 11.91], [0.0, 5.04, 13.69], [-1.78, 1.26, 13.69], [-1.78, 3.78, 13.69], [-1.78, 2.52, 15.47], [-3.56, 3.78, 15.47], [0.0, 6.3, 15.47], [-0.0, 5.04, 17.25], [-1.78, 1.26, 17.25], [-1.78, 3.78, 17.25], [-1.78, 2.52, 19.03], [-3.56, 3.78, 19.03], [0.0, 6.3, 19.03], [0.03, 4.88, 20.77], [1.66, 6.08, 21.04], [-1.72, 3.55, 20.82], [-1.62, 2.44, 22.72], [-3.67, 3.88, 22.4], [0.07, 6.62, 23.27], [-0.32, 5.15, 24.56], [-1.05, 1.45, 24.51], [-1.95, 3.92, 24.36], [-0.64, 5.5, 43.89], [-0.15, 2.41, 43.05], [-1.72, 3.97, 42.86], [1.8, 5.18, 42.77], [-2.74, 2.53, 41.45], [-1.01, 4.97, 41.02], [1.82, 5.2, 39.69], [0.01, 6.42, 39.7], [0.0, 2.63, 39.61], [-0.87, 5.17, 38.09], [-2.65, 2.65, 38.09], [0.02, 2.65, 36.51], [-1.76, 3.91, 36.51], [1.8, 5.17, 36.51], [-2.65, 2.65, 34.92], [-0.87, 5.17, 34.92], [1.8, 5.17, 33.34], [0.02, 6.43, 33.34], [0.02, 2.65, 33.34], [-0.87, 5.17, 31.75], [-2.65, 2.65, 31.75], [0.04, 2.69, 30.18], [-1.79, 3.9, 30.19], [1.77, 5.14, 29.99], [-2.79, 2.56, 28.77], [-1.08, 5.0, 28.32], [1.71, 5.04, 27.03], [-0.15, 5.95, 26.47], [-0.19, 2.54, 27.55], [-2.34, 2.56, 25.87], [-4.2, 8.02, 43.89], [-3.71, 4.93, 43.05], [-5.29, 6.48, 42.86], [-1.76, 7.7, 42.77], [-6.3, 5.05, 41.45], [-4.58, 7.49, 41.02], [-1.74, 7.71, 39.69], [-3.55, 8.94, 39.7], [-3.56, 5.15, 39.61], [-4.43, 7.69, 38.09], [-6.21, 5.17, 38.09], [-3.54, 5.17, 36.51], [-5.32, 6.43, 36.51], [-1.76, 7.69, 36.51], [-6.21, 5.17, 34.92], [-4.43, 7.69, 34.92], [-1.76, 7.69, 33.34], [-3.54, 8.95, 33.34], [-3.54, 5.17, 33.34], [-4.43, 7.69, 31.75], [-6.21, 5.17, 31.75], [-3.56, 5.15, 30.18], [-5.29, 6.45, 30.17], [-1.72, 7.67, 30.08], [-6.1, 5.26, 28.4], [-4.15, 7.74, 28.75], [-1.83, 7.55, 26.3], [-3.5, 9.14, 26.63], [-3.61, 5.15, 27.34], [-5.03, 7.48, 26.13]], "relaxed_positions_A": [[0.0, 5.03, 6.77], [-1.78, 6.25, 6.52], [-5.34, 3.82, 6.51], [-1.78, 7.55, 8.17], [-3.56, 3.76, 8.34], [-3.56, 6.3, 8.34], [-3.56, 5.04, 10.19], [-1.78, 6.3, 10.12], [-5.34, 3.78, 10.12], [-1.78, 7.56, 11.91], [-3.56, 8.82, 11.91], [0.0, 6.3, 11.91], [-3.56, 5.04, 13.69], [-1.78, 6.3, 13.69], [-1.78, 8.82, 13.69], [-1.78, 7.56, 15.47], [-3.56, 8.82, 15.47], [-3.56, 6.3, 15.47], [-3.56, 5.04, 17.25], [-1.78, 6.3, 17.25], [-1.78, 8.82, 17.25], [-1.78, 7.56, 19.03], [-3.56, 8.82, 19.03], [-3.56, 6.3, 19.03], [-3.46, 5.08, 20.75], [-1.61, 6.05, 21.09], [-2.12, 8.43, 20.9], [-1.8, 7.58, 22.77], [-3.6, 8.99, 22.93], [-3.74, 6.49, 22.43], [-3.68, 5.11, 23.97], [-2.17, 6.36, 24.48], [-5.12, 3.79, 24.53], [-3.56, 5.03, 6.77], [-5.34, 6.25, 6.52], [1.78, 3.82, 6.51], [-5.34, 7.55, 8.17], [-3.56, 8.8, 8.34], [0.0, 1.26, 8.34], [3.56, 5.04, 10.19], [-5.34, 6.3, 10.12], [1.78, 3.78, 10.12], [1.78, 2.52, 11.91], [0.0, 3.78, 11.91], [-3.56, 6.3, 11.91], [0.0, 0.0, 13.69], [-5.34, 6.3, 13.69], [1.78, 3.78, 13.69], [1.78, 2.52, 15.47], [0.0, 3.78, 15.47], [0.0, 1.26, 15.47], [0.0, 0.0, 17.25], [-5.34, 6.3, 17.25], [1.78, 3.78, 17.25], [1.78, 2.52, 19.03], [0.0, 3.78, 19.03], [0.0, 1.26, 19.03], [-7.07, 4.99, 20.84], [-5.3, 5.83, 20.48], [1.8, 3.49, 20.91], [1.68, 2.78, 22.94], [-0.05, 4.01, 22.71], [0.2, 1.54, 22.25], [-3.43, 9.96, 24.71], [-5.36, 6.29, 24.46], [1.52, 4.02, 24.71], [-3.56, 10.07, 6.77], [1.78, 6.25, 6.52], [-1.78, 3.82, 6.51], [-1.78, 2.52, 8.17], [0.0, 3.76, 8.34], [0.0, 6.3, 8.34], [-0.0, 5.04, 10.19], [-1.78, 1.26, 10.12], [-1.78, 3.78, 10.12], [-1.78, 2.52, 11.91], [-3.56, 3.78, 11.91], [0.0, 1.26, 11.91], [0.0, 5.04, 13.69], [-1.78, 1.26, 13.69], [-1.78, 3.78, 13.69], [-1.78, 2.52, 15.47], [-3.56, 3.78, 15.47], [0.0, 6.3, 15.47], [0.0, 5.04, 17.25], [-1.78, 1.26, 17.25], [-1.78, 3.78, 17.25], [-1.78, 2.52, 19.03], [-3.56, 3.78, 19.03], [0.0, 6.3, 19.03], [0.03, 4.86, 20.78], [1.66, 6.06, 21.05], [-1.72, 3.54, 20.82], [-1.61, 2.43, 22.72], [-3.7, 3.87, 22.38], [0.08, 6.62, 23.3], [-0.33, 5.13, 24.56], [-1.02, 1.47, 24.52], [-1.97, 3.92, 24.34], [-0.65, 5.51, 43.92], [-0.16, 2.42, 43.08], [-1.73, 3.97, 42.9], [1.8, 5.19, 42.8], [-2.74, 2.54, 41.48], [-1.02, 4.98, 41.06], [1.81, 5.2, 39.73], [0.01, 6.43, 39.73], [-0.01, 2.64, 39.65], [-0.88, 5.18, 38.13], [-2.66, 2.66, 38.13], [0.01, 2.66, 36.54], [-1.77, 3.92, 36.54], [1.8, 5.18, 36.54], [-2.66, 2.66, 34.96], [-0.88, 5.18, 34.96], [1.8, 5.18, 33.37], [0.01, 6.44, 33.37], [0.01, 2.66, 33.37], [-0.88, 5.18, 31.79], [-2.66, 2.66, 31.79], [0.04, 2.69, 30.18], [-1.79, 3.91, 30.22], [1.79, 5.14, 30.05], [-2.8, 2.54, 28.77], [-1.09, 5.0, 28.34], [1.71, 5.05, 27.01], [-0.16, 5.94, 26.47], [-0.19, 2.55, 27.53], [-2.38, 2.56, 25.85], [-4.21, 8.03, 43.92], [-3.72, 4.94, 43.08], [-5.29, 6.49, 42.9], [-1.76, 7.71, 42.8], [-6.31, 5.06, 41.48], [-4.58, 7.5, 41.06], [-1.75, 7.72, 39.73], [-3.56, 8.95, 39.73], [-3.57, 5.16, 39.65], [-4.44, 7.7, 38.13], [-6.22, 5.18, 38.13], [-3.55, 5.18, 36.54], [-5.33, 6.44, 36.54], [-1.77, 7.7, 36.54], [-6.22, 5.18, 34.96], [-4.44, 7.7, 34.96], [-1.77, 7.7, 33.37], [-3.55, 8.96, 33.37], [-3.55, 5.18, 33.37], [-4.44, 7.7, 31.79], [-6.22, 5.18, 31.79], [-3.57, 5.14, 30.2], [-5.3, 6.46, 30.19], [-1.73, 7.68, 30.16], [-6.1, 5.28, 28.4], [-4.14, 7.76, 28.78], [-1.84, 7.54, 26.29], [-3.49, 9.15, 26.64], [-3.6, 5.16, 27.33], [-5.02, 7.49, 26.14]], "largest_force_eV_per_A": 0.063}, "notes_on_the_results": {"warnings": ["Na₃OCl's bare levels, and so the dipole, are those of its partly filled plane, and may be far from a real surface's. So may the line-up, where the crystals hardly bond.", "The joined cell has rearranged, moving an atom of Na in Na₃OCl by 2.7 Å, and another search could end elsewhere."]}, "run_times": ["structure search with the learned potential PET-MAD and D3 (159 atoms): 762 s on 16 vCPUs (AMD EPYC).", "r²SCAN+rVV10 potentials and edges of a bulk crystal in our DFT code, 2 runs (3 to 5 atoms): 4 to 7 s each on 16 vCPUs (AMD EPYC, Intel Xeon).", "HSE06 band edges of a bulk crystal in our DFT code, 2 runs (3 to 5 atoms): 7 to 8 s each on 16 vCPUs (AMD EPYC, Intel Xeon).", "r²SCAN+rVV10 relaxation of a slab in our DFT code, 3 runs (60 to 159 atoms): 78 to 469 s each on 16 vCPUs (Intel Xeon).", "r²SCAN+rVV10 single point of a slab in our DFT code, 3 runs (60 to 159 atoms): 49 to 557 s each on 16 vCPUs (Intel Xeon)."]}